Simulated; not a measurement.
{"formula": "Fr2P2S6", "space_group": "Immm", "property": "band gap", "method": {"name": "HSE06, without phonons or spin–orbit coupling, but for the values that name the coupling", "program": "dft", "known_error": "In our tests on 150 semiconductors to which it gave 1 to 4 eV, HSE06 missed the measured gap by 0.3 eV on average, and was up to about 1 eV too narrow in ionic ones."}, "notes": ["HSE06's band edges were sought on its k-mesh, at points where the ground state's bands lie at or near their edges, and where its own levels pointed to a narrower gap. So a place that symmetry doesn't fix is usually taken from those bands, and is only rough.", "The change that spin–orbit coupling makes to the gap is from HSE06 made self-consistent with it.", "Coordinates of k are in the reciprocal axes of the conventional cell.", "The remaining notes are on the crystal's structure and ground state.", "Nearly all the compounds of Fr from which the hull is built are copies of like elements' compounds, so a missing competing phase is likelier than usual."], "values": {"band_gap_eV": 2.98, "gap_type": "indirect, but nearly direct", "valence_top_at": "near k = (0, 0, 0.28)", "conduction_bottom_at": "zone-boundary point k = (0, 0.5, 0.5)", "least_direct_gap_eV": 3.01, "least_direct_gap_at": "zone-boundary point k = (0, 0.5, 0.5)", "band_gap_with_spin_orbit_eV": 2.98, "gap_type_with_spin_orbit": "indirect", "least_direct_gap_with_spin_orbit_eV": 3.01}, "structure": {"cell": {"a": 7.252, "b": 8.924, "c": 9.582}, "sites": [["Fr", "4g", 0, 0.2648, 0], ["P", "4i", 0, 0, 0.3447], ["S", "4h", 0, 0.1747, 0.5], ["S", "8m", 0.2339, 0, 0.2393]], "relaxed_in": "r²SCAN+rVV10", "starting_structure": "a guess, made by putting other elements into another crystal's structure, with its cell estimated from like compounds, by learned potentials and a fit to DFT's volumes"}, "ground_state": {"method": "r²SCAN+rVV10", "program": "dft", "energy_above_hull_meV_per_atom": 0, "band_gap_eV": 2.19, "band_gap_with_spin_orbit_eV": 2.19, "magnetic_order": "none"}, "run_times": {"this_property": ["HSE06 single point with band energies, 2 runs (10 atoms): 15 s (16 k-points, bands at 2 k-points) and 54 s (45 k-points, bands at 8 k-points) on 16 vCPUs (Intel Xeon).", "HSE06+SOC single point with band energies (10 atoms, 16 k-points, bands at 2 k-points): 4.5 min on 32 vCPUs (Intel Xeon).", "Together these used 2.7 vCPU-hours."]}}